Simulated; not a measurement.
{"material": "Fm-3m GeTe(100) on Pnma SrCaGe(100)", "family": "junctions of semiconductors and insulators", "design": {"substrate": "SrCaGe", "film": "GeTe Fm-3m", "fit": 1}, "method": "One abrupt interface between two stoichiometric slabs in vacuum, at 0 K, with the film strained to the substrate. Indices are on the axes of each space group's standard setting. Each crystal was relaxed beforehand in r²SCAN+rVV10 in VASP. The learned potential PET-MAD ranked its faces and endings, and with D3 chose the arrangement, and but for magnetic metals and some other magnets set the film's thinning and inner displacements and each slab's far face, which DFT holds as they are. r²SCAN+rVV10 in our DFT code (PAW, 480 eV, dipole correction) relaxed up to 6 Å on each side of the interface, and the same atoms of each slab alone, for up to three pairs of endings. The values are those of the pair with the highest work of separation less the cost of its two cuts, which is the potential's less what the bare slabs gain in DFT. Band edges are those of the unstrained bulk crystals in HSE06, plus any spin–orbit shift from r²SCAN in VASP, lined up by the atoms' potentials in each slab's middle, and followed to the interface along any field there.", "check_against_measurements": {"summary": "The valence offsets were compared with published measurements on 103 pairs, whatever face was measured, and the conduction offsets on 40, many of them derived from measured gaps. They were 0.91 and 0.93 eV off (root mean square). Half of the valence offsets were within 0.38 eV, but 19 missed by over 1 eV, and the worst by 3.9 eV. Sorted afterwards, those with a face that is said to be made neutral by a partly filled plane, or with a warning of a field, did no better than predicting no change, and those with a gap of over 6 eV were about 1.2 eV off. The work and the dipole are unchecked. About a fifth of the library was added after this comparison: most of its magnets, ordered alloys and semimetals, every crystal of over 24 atoms, and those with Pr, Nd or a noble gas.", "properties": {"valence offset": {"bar": "missed, with a mean error in a change of 0.92 eV, against a bar of 0.35 and 1.76 for predicting no change", "least_change_taken_as_resolved": "0.95 eV"}, "conduction offset": {"bar": "missed, with a mean error in a change of 0.70 eV, against a bar of 0.35 and 1.42 for predicting no change", "least_change_taken_as_resolved": "0.95 eV"}}}, "known_limit": "Our DFT code often warns that a k-mesh, which is shifted off Γ, lacks the crystal's symmetry. For 107 bulk crystals with that warning, the HSE06 gaps were within 0.1 eV of VASP's. Its effect on the slabs is untested.", "warnings": ["Spin–orbit coupling may close or invert GeTe's gap, which these edges don't allow for, so they may be out by a few tenths of an eV.", "Nothing tests how far the two crystals would react in time, or whether this interface could be grown. Other faces, endings or oxygen contents can give very different values."], "caution": "Some of these results are doubtful; see the notes after them.", "substrate": {"formula": "SrCaGe", "space_group": "Pnma", "lattice_lengths_A": [8.089, 4.923, 9.116], "face": "(100)", "cells_in_the_ending": 1, "outer_planes_before_relaxing": "Sr, Ca at 1.0 Å, Ge₂ at 1.8 Å, Ca at 2.7 Å", "on_the_relaxed_bare_face": "each element's outermost atom lies at a depth of 0.0 Å for Sr, 0.6 Å for Ca and 1.3 Å for Ge", "hse06_gap_eV": 0.86, "r2scan_rvv10_gap_without_spin_orbit_coupling_eV": 0.73, "spin_orbit_coupling_included": true, "bare_ionisation_energy_eV": 2.44, "bare_electron_affinity_eV": 1.59}, "film": {"formula": "GeTe", "space_group": "Fm-3m", "lattice_lengths_A": [5.945, 5.945, 5.945], "face": "(100)", "cells_in_the_ending": 1, "outer_planes_before_relaxing": "GeTe, GeTe at 3.0 Å", "on_the_relaxed_bare_face": "each element's outermost atom lies at a depth of 0.0 Å for Te and 0.2 Å for Ge", "note": "The lattice lengths are the unstrained crystal's, and the bare levels the strained film's.", "hse06_gap_eV": 0.28, "r2scan_rvv10_gap_without_spin_orbit_coupling_eV": 0.12, "spin_orbit_coupling_included": true, "bare_ionisation_energy_eV": 4.35, "bare_electron_affinity_eV": 4.07}, "fit": "5 cells of GeTe(100) on 2 of SrCaGe(100), with [031] along [001], in 89.7 Å² and 152 atoms; the film is strained by +4.7% and −3.0% in the plane and +0.1% along its normal", "values": {"valence_offset_eV": 0.1, "conduction_offset_eV": -0.48, "work_of_separation_J_per_m2": 1.11, "shortest_distance_across_A": 2.36, "interface_dipole_eV": 2.0, "alignment": "between types I and II, as the two valence edges are nearly level"}, "standard_errors": {}, "definitions": {"valence_offset_eV": "The film's valence edge less the substrate's.", "conduction_offset_eV": "The film's conduction edge less the substrate's.", "work_of_separation_J_per_m2": "The energy to part the interface into two relaxed slabs, with the film still strained.", "shortest_distance_across_A": "The shortest distance between an atom of the substrate and one of the film.", "interface_dipole_eV": "How far joining raises the film's levels against the substrate's, from where a common vacuum level puts them."}, "search": ["the learned potential PET-MAD, with D3's dispersion, relaxed 32 placings, and has a work of separation of 1.05 J/m² for this one", "SrCaGe ends, before relaxing and in one cell of its face, in Sr, Ca at 1.0 Å, Ge₂ at 1.8 Å, Ca at 2.7 Å", "GeTe ends, before relaxing and in one cell of its face, in GeTe, GeTe at 3.0 Å"], "other_endings": [], "bonding": "shortest distance across 2.36 Å (Ge–Ge, the film's atom first); contacts within 1.17 times their covalent radii and 0.7 Å of both atoms' shortest: Ge–Ge 2.2 per nm² at 2.36–2.43 Å, Ge–Sr 3.3 per nm² at 2.94–3.22 Å, Ge–Ca 2.2 per nm² at 3.07–3.19 Å, Te–Ca 3.3 per nm² at 3.13–3.20 Å, Te–Sr 4.5 per nm² at 3.25–3.60 Å", "structure": {"cell_A": [[0.0, 9.116, 0.0], [-9.845, 0.0, 0.0], [0.0, 0.0, 60.48]], "symbols": "Sr Ca Ge Ge Ca Sr Sr Ca Ge Ge Ca Sr Sr Ca Ge Ge Ca Sr Sr Ca Ge Ge Ca Sr Sr Ca Ge Ge Ca Sr Sr Ca Ge Ge Ca Sr Sr Ca Ge Ge Ca Sr Sr Ca Ge Ge Ca Sr Sr Ca Ge Ge Ca Sr Sr Ca Ge Ge Ca Sr Sr Ca Ge Ge Ca Sr Sr Ca Ge Ge Ca Sr Ge Te Ge Te Ge Te Ge Te Ge Te Ge Te Ge Te Ge Te Ge Te Ge Te Ge Te Ge Te Ge Te Ge Te Ge Te Ge Te Ge Te Ge Te Ge Te Ge Te Ge Te Ge Te Ge Te Ge Te Ge Te Ge Te Ge Te Ge Te Ge Te Ge Te Ge Te Ge Te Ge Te Ge Te Ge Te Ge Te Ge Te Ge Te Ge Te Ge Te", "substrate_atoms": 72, "positions_from_the_learned_potential_A": [[-3.69, 7.44, 6.87], [-3.7, 3.66, 7.51], [-1.23, 5.6, 8.09], [-3.69, 0.96, 8.71], [-1.23, 8.57, 9.27], [-1.23, 2.92, 10.23], [-3.69, 6.22, 10.61], [-3.69, 0.67, 11.69], [-1.23, 8.15, 12.32], [-3.69, 3.59, 12.59], [-1.23, 5.23, 13.28], [-1.23, 1.63, 14.3], [-3.69, 7.48, 14.65], [-3.69, 3.88, 15.67], [-1.23, 5.52, 16.36], [-3.69, 0.97, 16.63], [-1.23, 8.44, 17.33], [-1.23, 2.93, 18.35], [-3.69, 6.19, 18.69], [-3.69, 0.68, 19.72], [-1.23, 8.15, 20.41], [-3.69, 3.59, 20.68], [-1.23, 5.23, 21.37], [-1.23, 1.63, 22.39], [-3.69, 7.48, 22.74], [-3.69, 3.88, 23.76], [-1.23, 5.52, 24.45], [-3.69, 0.97, 24.72], [-1.23, 8.4, 25.38], [-1.31, 2.9, 26.43], [-3.76, 6.18, 26.87], [-3.64, 0.54, 27.9], [-1.23, 8.06, 28.31], [-3.62, 3.56, 28.74], [-1.43, 5.48, 29.72], [-1.17, 1.57, 30.43], [-8.61, 7.44, 6.87], [-8.62, 3.66, 7.51], [-6.15, 5.6, 8.09], [-8.61, 0.96, 8.71], [-6.15, 8.57, 9.27], [-6.15, 2.92, 10.23], [-8.61, 6.22, 10.61], [-8.62, 0.67, 11.69], [-6.15, 8.15, 12.32], [-8.61, 3.59, 12.59], [-6.15, 5.23, 13.28], [-6.15, 1.63, 14.3], [-8.61, 7.48, 14.65], [-8.61, 3.88, 15.67], [-6.15, 5.52, 16.36], [-8.61, 0.97, 16.63], [-6.15, 8.44, 17.33], [-6.15, 2.93, 18.35], [-8.61, 6.19, 18.69], [-8.61, 0.68, 19.72], [-6.15, 8.15, 20.41], [-8.61, 3.59, 20.68], [-6.15, 5.23, 21.37], [-6.15, 1.63, 22.39], [-8.61, 7.48, 22.74], [-8.61, 3.88, 23.76], [-6.15, 5.52, 24.45], [-8.61, 0.97, 24.72], [-6.15, 8.46, 25.35], [-6.08, 2.89, 26.48], [-8.52, 6.17, 27.0], [-8.65, 0.48, 27.79], [-6.14, 8.25, 28.28], [-8.83, 3.36, 28.58], [-5.69, 6.25, 30.42], [-6.02, 2.03, 30.27], [-8.79, 2.46, 53.44], [-2.26, 3.33, 53.61], [-1.96, 3.35, 50.76], [-9.13, 2.43, 50.67], [-8.97, 2.44, 47.63], [-2.08, 3.35, 47.63], [-2.08, 3.35, 44.65], [-8.97, 2.44, 44.65], [-8.97, 2.44, 41.68], [-2.08, 3.35, 41.68], [-2.08, 3.35, 38.7], [-8.97, 2.44, 38.7], [-8.87, 2.54, 35.61], [-2.23, 3.39, 35.58], [-2.51, 3.45, 32.77], [-8.83, 2.66, 32.67], [-4.85, 4.28, 53.44], [-8.17, 5.16, 53.61], [-7.86, 5.18, 50.76], [-5.19, 4.26, 50.67], [-5.04, 4.26, 47.63], [-7.99, 5.17, 47.63], [-7.99, 5.17, 44.65], [-5.04, 4.26, 44.65], [-5.04, 4.26, 41.68], [-7.99, 5.17, 41.68], [-7.99, 5.17, 38.7], [-5.04, 4.26, 38.7], [-4.97, 4.27, 35.69], [-8.07, 5.2, 35.8], [-8.3, 4.52, 30.56], [-5.1, 4.21, 32.8], [-6.82, 7.93, 53.44], [-0.29, 8.8, 53.61], [-9.83, 8.82, 50.76], [-7.16, 7.9, 50.67], [-7.01, 7.91, 47.63], [-0.11, 8.82, 47.63], [-0.11, 8.82, 44.65], [-7.01, 7.91, 44.65], [-7.01, 7.91, 41.68], [-0.11, 8.82, 41.68], [-0.11, 8.82, 38.7], [-7.01, 7.91, 38.7], [-6.9, 7.82, 35.65], [-0.25, 8.86, 35.57], [-9.82, 8.74, 32.82], [-7.25, 7.83, 32.8], [-2.88, 0.64, 53.44], [-6.2, 1.51, 53.61], [-5.89, 1.53, 50.76], [-3.22, 0.61, 50.67], [-3.07, 0.62, 47.63], [-6.02, 1.53, 47.63], [-6.02, 1.53, 44.65], [-3.07, 0.62, 44.65], [-3.07, 0.62, 41.68], [-6.02, 1.53, 41.68], [-6.02, 1.53, 38.7], [-3.07, 0.62, 38.7], [-2.94, 0.65, 35.66], [-6.19, 1.54, 35.75], [-6.22, 1.31, 33.12], [-3.36, 0.64, 32.71], [-0.91, 6.11, 53.44], [-4.23, 6.98, 53.61], [-3.93, 7.0, 50.76], [-1.25, 6.08, 50.67], [-1.1, 6.09, 47.63], [-4.05, 7.0, 47.63], [-4.05, 7.0, 44.65], [-1.1, 6.09, 44.65], [-1.1, 6.09, 41.68], [-4.05, 7.0, 41.68], [-4.05, 7.0, 38.7], [-1.1, 6.09, 38.7], [-0.87, 6.07, 35.78], [-4.2, 7.01, 35.57], [-3.76, 6.99, 32.82], [-1.19, 6.15, 32.79]], "relaxed_positions_A": [[-3.69, 7.44, 6.87], [-3.7, 3.66, 7.51], [-1.23, 5.6, 8.09], [-3.69, 0.96, 8.71], [-1.23, 8.57, 9.27], [-1.23, 2.92, 10.23], [-3.69, 6.22, 10.61], [-3.69, 0.67, 11.69], [-1.23, 8.15, 12.32], [-3.69, 3.59, 12.59], [-1.23, 5.23, 13.28], [-1.23, 1.63, 14.3], [-3.69, 7.48, 14.65], [-3.69, 3.88, 15.67], [-1.23, 5.52, 16.36], [-3.69, 0.97, 16.63], [-1.23, 8.44, 17.33], [-1.23, 2.93, 18.35], [-3.69, 6.19, 18.69], [-3.69, 0.68, 19.72], [-1.23, 8.15, 20.41], [-3.69, 3.59, 20.68], [-1.23, 5.23, 21.37], [-1.23, 1.63, 22.39], [-3.69, 7.48, 22.74], [-3.69, 3.88, 23.76], [-1.23, 5.52, 24.45], [-3.69, 0.97, 24.72], [-1.23, 8.37, 25.36], [-1.25, 2.88, 26.39], [-3.76, 6.2, 26.9], [-3.62, 0.56, 27.89], [-1.24, 8.05, 28.31], [-3.79, 3.59, 28.78], [-1.23, 5.59, 29.84], [-0.99, 1.36, 30.55], [-8.61, 7.44, 6.87], [-8.62, 3.66, 7.51], [-6.15, 5.6, 8.09], [-8.61, 0.96, 8.71], [-6.15, 8.57, 9.27], [-6.15, 2.92, 10.23], [-8.61, 6.22, 10.61], [-8.62, 0.67, 11.69], [-6.15, 8.15, 12.32], [-8.61, 3.59, 12.59], [-6.15, 5.23, 13.28], [-6.15, 1.63, 14.3], [-8.61, 7.48, 14.65], [-8.61, 3.88, 15.67], [-6.15, 5.52, 16.36], [-8.61, 0.97, 16.63], [-6.15, 8.44, 17.33], [-6.15, 2.93, 18.35], [-8.61, 6.19, 18.69], [-8.61, 0.68, 19.72], [-6.15, 8.15, 20.41], [-8.61, 3.59, 20.68], [-6.15, 5.23, 21.37], [-6.15, 1.63, 22.39], [-8.61, 7.48, 22.74], [-8.61, 3.88, 23.76], [-6.15, 5.52, 24.45], [-8.61, 0.97, 24.72], [-6.14, 8.44, 25.35], [-6.16, 2.86, 26.43], [-8.48, 6.14, 26.99], [-8.67, 0.44, 27.74], [-6.12, 8.28, 28.31], [-8.86, 3.3, 28.64], [-5.71, 6.33, 30.49], [-6.19, 1.83, 30.31], [-8.87, 2.48, 53.52], [-2.34, 3.35, 53.69], [-2.04, 3.37, 50.84], [-9.21, 2.45, 50.75], [-9.06, 2.46, 47.71], [-2.17, 3.37, 47.71], [-2.17, 3.37, 44.73], [-9.06, 2.46, 44.73], [-9.06, 2.46, 41.76], [-2.17, 3.37, 41.76], [-2.17, 3.37, 38.78], [-9.06, 2.46, 38.78], [-8.85, 2.53, 35.55], [-2.14, 3.39, 35.81], [-3.14, 3.55, 31.12], [-8.78, 2.71, 32.66], [-4.93, 4.3, 53.52], [-8.25, 5.17, 53.69], [-7.95, 5.19, 50.84], [-5.27, 4.27, 50.75], [-5.12, 4.28, 47.71], [-8.07, 5.19, 47.71], [-8.07, 5.19, 44.73], [-5.12, 4.28, 44.73], [-5.12, 4.28, 41.76], [-8.07, 5.19, 41.76], [-8.07, 5.19, 38.78], [-5.12, 4.28, 38.78], [-4.78, 4.23, 35.66], [-8.11, 5.21, 35.87], [-8.21, 4.51, 30.55], [-5.15, 4.15, 32.72], [-6.9, 7.95, 53.52], [-0.37, 8.82, 53.69], [-9.91, 8.84, 50.84], [-7.24, 7.92, 50.75], [-7.09, 7.93, 47.71], [-0.2, 8.84, 47.71], [-0.2, 8.84, 44.73], [-7.09, 7.93, 44.73], [-7.09, 7.93, 41.76], [-0.2, 8.84, 41.76], [-0.2, 8.84, 38.78], [-7.09, 7.93, 38.78], [-6.88, 7.81, 35.71], [-0.21, 8.86, 35.66], [-9.91, 8.48, 32.91], [-7.27, 7.78, 32.88], [-2.96, 0.66, 53.52], [-6.28, 1.53, 53.69], [-5.98, 1.55, 50.84], [-3.3, 0.63, 50.75], [-3.15, 0.63, 47.71], [-6.1, 1.55, 47.71], [-6.1, 1.55, 44.73], [-3.15, 0.63, 44.73], [-3.15, 0.63, 41.76], [-6.1, 1.55, 41.76], [-6.1, 1.55, 38.78], [-3.15, 0.63, 38.78], [-2.86, 0.69, 35.69], [-6.18, 1.54, 35.82], [-6.23, 1.29, 33.2], [-3.28, 0.69, 32.83], [-1.0, 6.12, 53.52], [-4.31, 7.0, 53.69], [-4.01, 7.02, 50.84], [-1.33, 6.1, 50.75], [-1.18, 6.1, 47.71], [-4.13, 7.01, 47.71], [-4.13, 7.01, 44.73], [-1.18, 6.1, 44.73], [-1.18, 6.1, 41.76], [-4.13, 7.01, 41.76], [-4.13, 7.01, 38.78], [-1.18, 6.1, 38.78], [-0.89, 6.05, 35.87], [-4.18, 7.01, 35.63], [-3.74, 7.13, 32.87], [-1.25, 6.04, 32.93]], "largest_force_eV_per_A": 0.036}, "notes_on_the_results": {"warnings": ["The joined cell has rearranged, moving an atom of Ca in SrCaGe by 1.6 Å and an atom of Ge in GeTe by 2.4 Å, and another search could end elsewhere.", "The crystals have begun to react or mix, and the values include that. These atoms have lost at least half of their shortest bonds to their own crystal, and are bonded to the other: 1 Ge of GeTe (from Te to Ge)."]}, "run_times": ["structure search with the learned potential PET-MAD and D3 (152 atoms): 284 s on 16 vCPUs (AMD EPYC).", "r²SCAN+rVV10 potentials and edges of a bulk crystal in our DFT code, 2 runs (2 to 12 atoms): 3 to 16 s each on 16 vCPUs (AMD EPYC).", "HSE06 band edges of a bulk crystal in our DFT code, 2 runs (2 to 12 atoms): 5 to 9 s each on 16 vCPUs (AMD EPYC).", "r²SCAN+rVV10 relaxation of a slab in our DFT code, 3 runs (72 to 152 atoms): 84 to 1,617 s each on 16 vCPUs (Intel Xeon).", "r²SCAN+rVV10 single point of a slab in our DFT code, 3 runs (72 to 152 atoms): 52 to 429 s each on 16 vCPUs (Intel Xeon)."]}